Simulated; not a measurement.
{"material": "Pm-3n V₃Sn(110) on P4mm BaTiO₃(110)", "family": "metals on semiconductors and insulators", "design": {"substrate": "BaTiO3", "film": "V3Sn", "fit": 1}, "method": "One abrupt interface between two stoichiometric slabs in vacuum, at 0 K, with the film strained to the substrate. Indices are on the axes of each space group's standard setting. Each crystal was relaxed beforehand in r²SCAN+rVV10 in VASP. The learned potential PET-MAD ranked its faces and endings, and with D3 chose the arrangement, and but for magnetic metals and some other magnets set the film's thinning and inner displacements and each slab's far face, which DFT holds as they are. r²SCAN+rVV10 in our DFT code (PAW, 480 eV, dipole correction) relaxed up to 6 Å on each side of the interface, and the same atoms of each slab alone, for up to three pairs of endings. The values are those of the pair with the highest work of separation less the cost of its two cuts, which is the potential's less what the bare slabs gain in DFT. Band edges are those of the unstrained bulk crystals in HSE06, plus any spin–orbit shift from r²SCAN in VASP, lined up by the atoms' potentials in each slab's middle, and followed to the interface along any field there.", "check_against_measurements": {"summary": "The barriers were compared with published measurements on 249 pairs, whatever face was measured and with a pair's two barriers related by its measured gap, and were 0.45 eV off for electrons and 0.53 for holes (root mean square), with the largest misses on wide gaps. Their differences between two substrates under one metal beat predicting none, though for electrons only narrowly without the gaps of over 5 eV, but those between two metals on one substrate didn't: they were 0.44 eV off against 0.38, though 70% of those measured at 0.2 eV or more had the right sign. The works were compared with those of 62 pairs, mostly from liquid drops on ceramics or glass and then raised by 28% (the median by which the solid metals' calculated surface energies exceed their liquids' measured surface tensions), and were 0.76 J/m² too high on average, most of all on nitrides, SiC and diamond, and their differences were worse than predicting none (1.04 against 0.54 J/m²). The dipole is unchecked. Where two metals' barriers were calculated to differ by 0.65 eV or more, the measured difference was typically a third of that, so a ranking of metals is the calculation's, and may not hold in real contacts. The 25 electron barriers that were calculated at 0.6 eV or less, with 1.5 eV or more for holes, were 0.5 eV too low on average. About a fifth of the library was added after this comparison: most of its magnets, ordered alloys and semimetals, every crystal of over 24 atoms, and those with Pr, Nd or a noble gas. Eleven electron barriers with those metals, seven of them Cr's, were then 0.77 eV off, or 0.43 without Cr on BN, which was 2.2 eV too low. Three more were stopped unfinished.", "properties": {"electron barrier": {"bar": "missed, with an error in a change of substrate of 0.63 eV, against a bar of 0.40 and 1.31 for predicting no change", "least_change_taken_as_resolved": "0.65 eV"}, "hole barrier": {"bar": "missed, with an error in a change of substrate of 0.80 eV, against a bar of 0.40 and 1.71 for predicting no change", "least_change_taken_as_resolved": "0.8 eV"}}, "failed": {"a barrier's change between two metals on one substrate": "an error of 0.44 eV, against a bar of 0.40 and 0.38 for predicting no change", "work of separation": "an error in a change of 1.04 J/m², against a bar of 0.45 and 0.54 for predicting no change"}}, "known_limit": "An outer plane is only partly filled on BaTiO₃(110) (which keeps O of a plane of O₂). Such a face's bare levels may be far from a real surface's, and so may the line-up where the crystals hardly bond. Against measurements of liquid metals on crystals with a gap, this method's works of separation did worse than predicting no change. They are those of ideal, clean faces, and can be many times the measured ones, above all on diamond, SiC and nitrides.", "warnings": ["Nothing tests whether the two crystals would react, or whether this interface could be grown. Other faces, endings or oxygen contents can give very different values."], "caution": "Some of these results are doubtful; see the notes after them.", "substrate": {"formula": "BaTiO3", "space_group": "P4mm", "lattice_lengths_A": [3.976, 3.976, 4.038], "face": "(110)", "cells_in_the_ending": 1, "outer_planes_before_relaxing": "O, BaTiO at 1.4 Å, O₂ at 2.8 Å", "hse06_gap_eV": 3.28, "r2scan_rvv10_gap_without_spin_orbit_coupling_eV": 2.21, "spin_orbit_coupling_included": true, "bare_ionisation_energy_eV": 6.91, "bare_electron_affinity_eV": 3.62}, "film": {"formula": "V3Sn", "space_group": "Pm-3n", "lattice_lengths_A": [4.928, 4.928, 4.928], "face": "(110)", "cells_in_the_ending": 1, "outer_planes_before_relaxing": "V₂, V₂ at 0.9 Å, V₂ at 1.7 Å, Sn₂ at 2.6 Å", "note": "The lattice lengths are the unstrained crystal's, and the bare levels the strained film's.", "bare_work_function_eV": 3.84}, "fit": "2 cells of V₃Sn(110) on 3 of BaTiO₃(110), with [1-10] along [1-11], in 68.1 Å² and 169 atoms; the film is strained by +0.4% and −1.2% in the plane and +0.7% along its normal", "values": {"electron_barrier_eV": 0.04, "hole_barrier_eV": 3.24, "work_of_separation_J_per_m2": 2.58, "shortest_distance_across_A": 1.85, "interface_dipole_eV": 0.17}, "standard_errors": {"electron_barrier_eV": 0.2, "hole_barrier_eV": 0.2, "interface_dipole_eV": 0.2}, "definitions": {"electron_barrier_eV": "The substrate's conduction edge less the Fermi level.", "hole_barrier_eV": "The Fermi level less the substrate's valence edge.", "work_of_separation_J_per_m2": "The energy to part the interface into two relaxed slabs, with the film still strained.", "shortest_distance_across_A": "The shortest distance between an atom of the substrate and one of the film.", "interface_dipole_eV": "How far joining raises the film's levels against the substrate's, from where a common vacuum level puts them.", "standard_errors": "Rough allowances for tied endings, a field in a slab, charge in r²SCAN's bands or a semimetal's gap on the k-mesh. They aren't statistical, and leave out the method's own error."}, "search": ["the learned potential PET-MAD, with D3's dispersion, relaxed 32 placings of 3 pairs of endings, and has a work of separation of 2.88 J/m² for this one", "BaTiO₃ ends, before relaxing and in one cell of its face, in O, BaTiO at 1.4 Å, O₂ at 2.8 Å", "V₃Sn ends, before relaxing and in one cell of its face, in V₂, V₂ at 0.9 Å, V₂ at 1.7 Å, Sn₂ at 2.6 Å"], "other_endings": ["in the same DFT with V₃Sn ending in Sn, V₂ at 0.9 Å, V₂ at 1.7 Å, V₂ at 2.6 Å, which ranks 0.90 J/m² behind: electron barrier 0.02 eV, hole barrier 3.26 eV, dipole +1.04 eV and work of separation 1.72 J/m² (its joined cell's furthest atom, of O, moved 2.79 Å; less sure, for charge in r²SCAN's own bands and a rearranged joined cell)"], "bonding": "shortest distance across 1.85 Å (V–O, the film's atom first); contacts within 1.17 times their covalent radii and 0.7 Å of both atoms' shortest: V–O 17.6 per nm² at 1.85–2.20 Å, V–Ti 1.5 per nm² at 2.59 Å, V–Ba 1.5 per nm² at 3.66 Å", "structure": {"cell_A": [[4.038, 5.623, 0.0], [-8.076, 5.623, 0.0], [0.0, 0.0, 48.0]], "symbols": "O Ba Ti O O O Ba Ti O O O Ba Ti O O O Ba Ti O O O Ba Ti O O O Ba Ti O O O Ba Ti O O O Ba Ti O O O Ba Ti O O O Ba Ti O O O Ba Ti O O O Ba Ti O O O Ba Ti O O O Ba Ti O O O Ba Ti O O O Ba Ti O O O Ba Ti O O O Ba Ti O O O Ba Ti O O O Ba Ti O O O Ba Ti O O Sn Sn V V V V V V Sn Sn V V V V V V Sn Sn V V V V V V Sn Sn V V V V V V Sn Sn V V V V V V Sn Sn V V V V V V Sn Sn V V V V V V Sn Sn V V V V V V", "substrate_atoms": 105, "positions_from_the_learned_potential_A": [[-2.06, 7.02, 7.34], [-4.04, 5.62, 8.36], [-1.98, 8.22, 8.6], [-4.11, 2.93, 8.52], [-6.12, 4.35, 9.84], [-2.05, 7.08, 10.01], [-4.02, 8.41, 11.36], [-1.93, 5.54, 11.31], [-0.09, 5.61, 11.31], [-2.06, 7.03, 12.74], [-2.06, 9.84, 12.74], [-4.03, 5.62, 14.15], [-1.95, 8.43, 14.15], [-0.08, 8.43, 14.15], [-2.06, 9.84, 15.55], [-2.06, 7.03, 15.55], [-4.03, 8.43, 16.96], [-1.95, 5.62, 16.96], [-0.08, 5.62, 16.96], [-2.06, 7.03, 18.36], [-2.06, 9.84, 18.36], [-4.03, 5.62, 19.77], [-1.95, 8.43, 19.77], [-0.08, 8.43, 19.77], [-2.03, 9.81, 21.25], [-2.04, 7.02, 21.25], [-4.03, 8.44, 22.55], [-2.03, 5.63, 22.54], [-0.04, 5.63, 22.62], [-2.0, 7.05, 24.15], [-6.08, 4.26, 24.19], [-3.97, 5.56, 25.4], [-2.03, 8.46, 25.4], [-4.04, 2.84, 25.67], [-2.43, 7.5, 27.09], [-6.1, 7.02, 7.34], [-4.04, 11.24, 8.36], [-6.02, 8.22, 8.6], [-4.11, 8.55, 8.52], [1.96, 4.35, 9.84], [-6.09, 7.08, 10.01], [0.02, 2.79, 11.36], [-5.97, 5.54, 11.31], [-4.13, 5.61, 11.31], [-6.1, 7.03, 12.74], [1.97, 4.22, 12.74], [-8.06, 5.62, 14.15], [-5.99, 8.43, 14.15], [-4.12, 8.43, 14.15], [1.97, 4.22, 15.55], [-6.1, 7.03, 15.55], [0.01, 2.81, 16.96], [-5.99, 5.62, 16.96], [-4.12, 5.62, 16.96], [-6.1, 7.03, 18.36], [1.97, 4.22, 18.36], [-8.06, 5.62, 19.77], [-5.99, 8.43, 19.77], [-4.12, 8.43, 19.77], [1.98, 4.21, 21.23], [-6.07, 7.0, 21.19], [-0.03, 2.82, 22.55], [-6.07, 5.65, 22.55], [-4.04, 5.61, 22.66], [-6.13, 7.04, 23.92], [1.96, 4.27, 24.06], [3.92, 5.6, 25.38], [-6.02, 8.41, 25.2], [-4.12, 8.41, 25.43], [-6.09, 6.99, 26.57], [1.97, 7.02, 7.34], [-0.0, 5.62, 8.36], [-1.98, 2.59, 8.6], [-0.07, 2.93, 8.52], [-2.08, 4.35, 9.84], [-2.05, 1.46, 10.01], [0.02, 8.41, 11.36], [2.1, 5.54, 11.31], [3.95, 5.61, 11.31], [1.97, 7.03, 12.74], [-2.06, 4.22, 12.74], [0.01, 5.62, 14.15], [-1.95, 2.81, 14.15], [-0.08, 2.81, 14.15], [-2.06, 4.22, 15.55], [1.97, 7.03, 15.55], [-4.03, 2.81, 16.96], [2.09, 5.62, 16.96], [3.95, 5.62, 16.96], [1.97, 7.03, 18.36], [-2.06, 4.22, 18.36], [0.01, 5.62, 19.77], [-1.95, 2.81, 19.77], [-0.08, 2.81, 19.77], [-2.05, 4.22, 21.26], [1.99, 7.04, 21.23], [-4.03, 2.82, 22.6], [2.01, 5.63, 22.54], [4.0, 5.6, 22.61], [2.01, 7.02, 24.1], [-2.0, 4.2, 24.19], [-0.01, 5.66, 25.33], [-1.91, 2.78, 25.43], [0.03, 2.87, 25.64], [1.92, 6.93, 27.11], [-1.19, 0.93, 40.66], [-1.19, 5.11, 40.66], [0.36, 7.28, 39.71], [1.3, 4.38, 39.71], [-1.19, 3.02, 38.8], [-3.21, 4.42, 38.84], [-0.66, 5.88, 38.06], [2.32, 5.79, 38.06], [0.83, 3.72, 37.11], [-3.21, 2.32, 37.11], [-1.68, 4.43, 36.27], [-0.7, 1.61, 36.26], [0.83, 5.83, 35.38], [-1.19, 7.23, 35.41], [-2.72, 3.02, 34.53], [0.34, 3.02, 34.52], [-1.19, 0.91, 33.64], [-1.19, 5.13, 33.64], [0.32, 7.22, 32.75], [1.32, 4.43, 32.74], [-1.25, 3.02, 31.92], [-3.21, 4.46, 31.92], [-0.75, 5.82, 31.0], [2.24, 5.85, 31.01], [0.68, 3.7, 30.15], [-3.22, 2.36, 30.18], [-1.74, 4.36, 28.95], [-0.85, 1.66, 28.73], [0.95, 5.79, 28.41], [-1.13, 6.96, 28.49], [-3.44, 2.77, 27.54], [0.74, 2.88, 27.52], [-5.22, 3.74, 40.66], [-5.23, 7.92, 40.66], [-3.68, 10.09, 39.71], [-2.73, 7.19, 39.71], [-5.23, 5.83, 38.8], [0.83, 1.61, 38.84], [-4.7, 8.69, 38.06], [-1.72, 8.6, 38.06], [-3.21, 6.53, 37.11], [-7.25, 5.13, 37.11], [-5.72, 7.24, 36.27], [-4.74, 4.43, 36.26], [-3.21, 8.64, 35.38], [2.85, 4.42, 35.41], [-6.75, 5.83, 34.53], [-3.7, 5.83, 34.52], [-5.23, 3.72, 33.64], [-5.23, 7.94, 33.64], [-3.71, 10.02, 32.87], [-2.71, 7.23, 32.77], [-5.2, 5.84, 31.94], [0.83, 1.68, 32.0], [-4.8, 8.69, 31.08], [-1.66, 8.67, 31.05], [-3.23, 6.6, 30.12], [-7.34, 5.16, 30.36], [-5.86, 7.22, 29.57], [-4.71, 4.55, 29.22], [-2.56, 8.98, 28.5], [2.95, 4.12, 28.6], [-6.59, 5.85, 27.96], [-4.46, 7.83, 27.43]], "relaxed_positions_A": [[-2.06, 7.02, 7.34], [-4.04, 5.62, 8.36], [-1.98, 8.22, 8.6], [-4.11, 2.93, 8.52], [-6.12, 4.35, 9.84], [-2.05, 7.08, 10.01], [-4.02, 8.41, 11.36], [-1.93, 5.54, 11.31], [-0.09, 5.61, 11.31], [-2.06, 7.03, 12.74], [-2.06, 9.84, 12.74], [-4.03, 5.62, 14.15], [-1.95, 8.43, 14.15], [-0.08, 8.43, 14.15], [-2.06, 9.84, 15.55], [-2.06, 7.03, 15.55], [-4.03, 8.43, 16.96], [-1.95, 5.62, 16.96], [-0.08, 5.62, 16.96], [-2.06, 7.03, 18.36], [-2.06, 9.84, 18.36], [-4.03, 5.62, 19.77], [-1.95, 8.43, 19.77], [-0.08, 8.43, 19.77], [-2.03, 9.81, 21.24], [-2.04, 7.03, 21.25], [-4.02, 8.43, 22.54], [-2.03, 5.63, 22.55], [-0.03, 5.64, 22.61], [-2.0, 7.06, 24.16], [-6.06, 4.26, 24.21], [-3.98, 5.59, 25.4], [-2.0, 8.46, 25.43], [-4.01, 2.82, 25.66], [-2.43, 7.48, 27.09], [-6.1, 7.02, 7.34], [-4.04, 11.24, 8.36], [-6.02, 8.22, 8.6], [-4.11, 8.55, 8.52], [1.96, 4.35, 9.84], [-6.09, 7.08, 10.01], [0.02, 2.79, 11.36], [-5.97, 5.54, 11.31], [-4.13, 5.61, 11.31], [-6.1, 7.03, 12.74], [1.97, 4.22, 12.74], [-8.06, 5.62, 14.15], [-5.99, 8.43, 14.15], [-4.12, 8.43, 14.15], [1.97, 4.22, 15.55], [-6.1, 7.03, 15.55], [0.01, 2.81, 16.96], [-5.99, 5.62, 16.96], [-4.12, 5.62, 16.96], [-6.1, 7.03, 18.36], [1.97, 4.22, 18.36], [-8.06, 5.62, 19.77], [-5.99, 8.43, 19.77], [-4.12, 8.43, 19.77], [1.98, 4.21, 21.22], [-6.07, 7.0, 21.19], [-0.03, 2.81, 22.53], [-6.08, 5.64, 22.54], [-4.04, 5.62, 22.66], [-6.13, 7.05, 23.91], [1.95, 4.26, 24.05], [3.93, 5.59, 25.36], [-6.02, 8.4, 25.17], [-4.13, 8.41, 25.42], [-6.08, 7.0, 26.55], [1.97, 7.02, 7.34], [-0.0, 5.62, 8.36], [-1.98, 2.59, 8.6], [-0.07, 2.93, 8.52], [-2.08, 4.35, 9.84], [-2.05, 1.46, 10.01], [0.02, 8.41, 11.36], [2.1, 5.54, 11.31], [3.95, 5.61, 11.31], [1.97, 7.03, 12.74], [-2.06, 4.22, 12.74], [0.01, 5.62, 14.15], [-1.95, 2.81, 14.15], [-0.08, 2.81, 14.15], [-2.06, 4.22, 15.55], [1.97, 7.03, 15.55], [-4.03, 2.81, 16.96], [2.09, 5.62, 16.96], [3.95, 5.62, 16.96], [1.97, 7.03, 18.36], [-2.06, 4.22, 18.36], [0.01, 5.62, 19.77], [-1.95, 2.81, 19.77], [-0.08, 2.81, 19.77], [-2.05, 4.21, 21.26], [1.99, 7.04, 21.22], [-4.04, 2.82, 22.59], [1.99, 5.63, 22.53], [4.01, 5.6, 22.6], [2.0, 7.02, 24.1], [-1.98, 4.22, 24.21], [0.0, 5.64, 25.34], [-1.93, 2.77, 25.42], [0.03, 2.86, 25.66], [1.94, 6.95, 27.14], [-1.2, 0.92, 40.7], [-1.2, 5.1, 40.7], [0.35, 7.28, 39.75], [1.29, 4.38, 39.75], [-1.21, 3.01, 38.84], [-3.22, 4.42, 38.87], [-0.67, 5.87, 38.1], [2.3, 5.78, 38.1], [0.82, 3.71, 37.15], [-3.23, 2.31, 37.14], [-1.69, 4.42, 36.3], [-0.71, 1.61, 36.3], [0.82, 5.82, 35.42], [-1.2, 7.23, 35.45], [-2.73, 3.01, 34.57], [0.33, 3.01, 34.56], [-1.2, 0.9, 33.68], [-1.2, 5.12, 33.68], [0.33, 7.22, 32.79], [1.32, 4.41, 32.77], [-1.24, 3.02, 31.92], [-3.23, 4.44, 31.97], [-0.75, 5.83, 31.02], [2.22, 5.85, 31.03], [0.68, 3.71, 30.17], [-3.26, 2.36, 30.2], [-1.74, 4.35, 29.04], [-0.84, 1.7, 28.8], [0.95, 5.82, 28.46], [-1.15, 6.93, 28.5], [-3.41, 2.79, 27.55], [0.72, 2.88, 27.53], [-5.24, 3.73, 40.7], [-5.24, 7.91, 40.7], [-3.69, 10.09, 39.75], [-2.75, 7.19, 39.75], [-5.24, 5.82, 38.84], [0.82, 1.61, 38.87], [-4.71, 8.68, 38.1], [-1.73, 8.59, 38.1], [-3.22, 6.53, 37.15], [-7.26, 5.12, 37.14], [-5.73, 7.23, 36.3], [-4.75, 4.42, 36.3], [-3.22, 8.63, 35.42], [2.83, 4.42, 35.45], [-6.77, 5.82, 34.57], [-3.71, 5.83, 34.56], [-5.24, 3.71, 33.68], [-5.24, 7.93, 33.68], [-3.71, 10.02, 32.9], [-2.73, 7.21, 32.78], [-5.21, 5.83, 31.97], [0.81, 1.67, 32.03], [-4.8, 8.68, 31.08], [-1.68, 8.65, 31.09], [-3.25, 6.57, 30.16], [-7.34, 5.16, 30.38], [-5.86, 7.22, 29.57], [-4.77, 4.51, 29.23], [-2.57, 8.98, 28.49], [2.92, 4.21, 28.6], [-6.61, 5.91, 27.96], [-4.49, 7.89, 27.47]], "largest_force_eV_per_A": 0.069}, "notes_on_the_results": {"warnings": ["The Fermi level has reached r²SCAN's own conduction band, whose carriers hold it back, so the barriers are less sure. The edges are read just behind the relaxed atoms.", "The joined cell has rearranged, moving an atom of V in V₃Sn by 2.2 Å, and another search could end elsewhere."]}, "run_times": ["structure search with the learned potential PET-MAD and D3 (169 atoms): 637 s on 16 vCPUs (AMD EPYC).", "r²SCAN+rVV10 potentials and edges of a bulk crystal in our DFT code (5 atoms): 7 s on 16 vCPUs (Intel Xeon).", "HSE06 band edges of a bulk crystal in our DFT code (5 atoms): 14 s on 16 vCPUs (Intel Xeon).", "r²SCAN+rVV10 relaxation of a slab in our DFT code, 5 runs (64 to 169 atoms): 75 to 598 s each on 16 vCPUs (AMD EPYC, Intel Xeon).", "r²SCAN+rVV10 single point of a slab in our DFT code, 2 runs (169 atoms): 263 to 286 s each on 60 vCPUs (AMD EPYC).", "r²SCAN+rVV10 single point of a slab in our DFT code, 3 runs (64 to 105 atoms): 91 to 150 s each on 16 vCPUs (AMD EPYC, Intel Xeon)."]}